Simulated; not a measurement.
{"formula": "Ba4Au", "space_group": "Cm", "property": "Bader charges", "method": {"name": "r²SCAN, with Bader's analysis of the density", "program": "our DFT code", "known_error": "In our tests on over 100 crystals, our DFT code's and VASP's mean charges of an element differed by 0.01 e in the median, and by about 0.3 e at most, in perchlorates, where our DFT code's match a calculation with all the electrons."}, "notes": ["A Bader charge is not an oxidation state: in a salt it's usually smaller, and in an alloy it also counts how the atoms share the space.", "Our own script averages the atoms' charges, and gives any maximum of the density on a bond between two like atoms of a non-metal or metalloid to those atoms.", "The values leave out spin–orbit coupling.", "The remaining notes are on the crystal's structure and ground state.", "The crystal's structure is within 0.1 Å of space group C2/m."], "caution": "Some of these results are doubtful; see the notes after them.", "structure": {"cell": {"a": 15.465, "b": 4.174, "c": 10.097, "beta": 129.02}, "sites": [["Ba", "2a", 0, 0, 0], ["Ba", "2a", 0.085, 0, 0.6354], ["Ba", "2a", 0.2628, 0, 0.4849], ["Ba", "2a", 0.8218, 0, 0.1477], ["Au", "2a", 0.5426, 0, 0.3187]], "relaxed_in": "r²SCAN", "starting_structure": "a guess, made by putting other elements into a known structure and scaling its cell"}, "values": {"mean_charges_e": null}, "ground_state": {"method": "r²SCAN", "program": "our DFT code", "energy_above_hull_meV_per_atom": 25, "magnetic_order": "ferromagnetic", "kind_of_order_is_decided_in_this_method": false}, "notes_on_the_results": {"notes": ["A run for this analysis departs from the ground state's: a moment differs by 0.40 μB. So one of the two isn't converged, or they are in different states. For that reason its figures, which follow, don't count as the crystal's values.", "Bader charges, in e, as each element's mean: Ba +0.50 and Au −2.00.", "The atoms' regions have mean volumes, in Å³, of: Ba 50.4 and Au 51.5.", "The remaining notes are on the crystal's structure and ground state.", "The crystal's relaxation began in space group I4/m with 5 atoms in the primitive cell, and didn't keep that symmetry.", "Another structure of this formula, one from our own calculations in space group I4/mmm, lies 19 meV per atom below the crystal.", "The magnetic order is undecided, since a rougher run with opposed spins, which are slight within the atomic spheres, ended near or below parallel spins and wasn't followed up. DFT often gives a metal weak moments that the real one lacks, so this one's may not be real."]}, "run_times": {"this_property": ["Our DFT code, r²SCAN single point with Bader charges, 2 runs (5 atoms, 375 k-points, spin-polarised): 2.7 to 3.6 min each on 16 vCPUs."]}}